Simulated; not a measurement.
{"material": "P4/mmm FePd(001) on Fm-3m SnF₃(100)", "family": "metals on semiconductors and insulators", "design": {"substrate": "SnF3", "film": "FePd", "fit": 1}, "method": "One abrupt interface between two stoichiometric slabs in vacuum, at 0 K, with the film strained to the substrate. Indices are on the axes of each space group's standard setting. Each crystal was relaxed beforehand in r²SCAN+rVV10 in VASP. The learned potential PET-MAD ranked its faces and endings, and with D3 chose the arrangement, and but for magnetic metals and some other magnets set the film's thinning and inner displacements and each slab's far face, which DFT holds as they are. r²SCAN+rVV10 in our DFT code (PAW, 480 eV, dipole correction) relaxed up to 6 Å on each side of the interface, and the same atoms of each slab alone, for up to three pairs of endings. The values are those of the pair with the highest work of separation less the cost of its two cuts, which is the potential's less what the bare slabs gain in DFT. Band edges are those of the unstrained bulk crystals in HSE06, plus any spin–orbit shift from r²SCAN in VASP, lined up by the atoms' potentials in each slab's middle, and followed to the interface along any field there.", "check_against_measurements": {"summary": "The barriers were compared with published measurements on 249 pairs, whatever face was measured and with a pair's two barriers related by its measured gap, and were 0.45 eV off for electrons and 0.53 for holes (root mean square), with the largest misses on wide gaps. Their differences between two substrates under one metal beat predicting none, though for electrons only narrowly without the gaps of over 5 eV, but those between two metals on one substrate didn't: they were 0.44 eV off against 0.38, though 70% of those measured at 0.2 eV or more had the right sign. The works were compared with those of 62 pairs, mostly from liquid drops on ceramics or glass and then raised by 28% (the median by which the solid metals' calculated surface energies exceed their liquids' measured surface tensions), and were 0.76 J/m² too high on average, most of all on nitrides, SiC and diamond, and their differences were worse than predicting none (1.04 against 0.54 J/m²). The dipole is unchecked. Where two metals' barriers were calculated to differ by 0.65 eV or more, the measured difference was typically a third of that, so a ranking of metals is the calculation's, and may not hold in real contacts. The 25 electron barriers that were calculated at 0.6 eV or less, with 1.5 eV or more for holes, were 0.5 eV too low on average. About a fifth of the library was added after this comparison: most of its magnets, ordered alloys and semimetals, every crystal of over 24 atoms, and those with Pr, Nd or a noble gas. Eleven electron barriers with those metals, seven of them Cr's, were then 0.77 eV off, or 0.43 without Cr on BN, which was 2.2 eV too low. Three more were stopped unfinished.", "properties": {"electron barrier": {"bar": "missed, with an error in a change of substrate of 0.63 eV, against a bar of 0.40 and 1.31 for predicting no change", "least_change_taken_as_resolved": "0.65 eV"}, "hole barrier": {"bar": "missed, with an error in a change of substrate of 0.80 eV, against a bar of 0.40 and 1.71 for predicting no change", "least_change_taken_as_resolved": "0.8 eV"}}, "failed": {"a barrier's change between two metals on one substrate": "an error of 0.44 eV, against a bar of 0.40 and 0.38 for predicting no change", "work of separation": "an error in a change of 1.04 J/m², against a bar of 0.45 and 0.54 for predicting no change"}}, "known_limit": "Against measurements of liquid metals on crystals with a gap, this method's works of separation did worse than predicting no change. They are those of ideal, clean faces, and can be many times the measured ones, above all on diamond, SiC and nitrides. Our DFT code often warns that a k-mesh, which is shifted off Γ, lacks the crystal's symmetry. For 107 bulk crystals with that warning, the HSE06 gaps were within 0.1 eV of VASP's. Its effect on the slabs is untested.", "warnings": ["r²SCAN often makes a magnetic metal's moments too large, as it may FePd's.", "Nothing tests how far the two crystals would react in time, or whether this interface could be grown. Other faces, endings or oxygen contents can give very different values."], "caution": "Some of these results are doubtful; see the notes after them.", "substrate": {"formula": "SnF3", "space_group": "Fm-3m", "lattice_lengths_A": [8.683, 8.683, 8.683], "face": "(100)", "cells_in_the_ending": 1, "outer_planes_before_relaxing": "F, Sn₂F₄ at 2.0 Å", "on_the_relaxed_bare_face": "each element's outermost atom lies at a depth of 0.0 Å for F and 1.7 Å for Sn", "hse06_gap_eV": 3.97, "r2scan_rvv10_gap_without_spin_orbit_coupling_eV": 3.2, "spin_orbit_coupling_included": true, "bare_ionisation_energy_eV": 8.16, "bare_electron_affinity_eV": 4.19}, "film": {"formula": "FePd", "space_group": "P4/mmm", "lattice_lengths_A": [2.7, 2.7, 3.721], "face": "(001)", "cells_in_the_ending": 1, "outer_planes_before_relaxing": "Fe, Pd at 1.9 Å", "on_the_relaxed_bare_face": "each element's outermost atom lies at a depth of 0.0 Å for Fe and 1.8 Å for Pd", "note": "The lattice lengths are the unstrained crystal's, and the bare levels the strained film's.", "bare_work_function_eV": 4.43}, "fit": "5 cells of FePd(001) on 1 of SnF₃(100), with [2-10] along [011], in 37.7 Å² and 80 atoms; the film is strained by +1.7% and +1.7% in the plane and −1.9% along its normal", "values": {"electron_barrier_eV": 1.13, "hole_barrier_eV": 2.84, "work_of_separation_J_per_m2": 1.93, "shortest_distance_across_A": 2.01, "interface_dipole_eV": -0.89}, "standard_errors": {}, "definitions": {"electron_barrier_eV": "The substrate's conduction edge less the Fermi level.", "hole_barrier_eV": "The Fermi level less the substrate's valence edge.", "work_of_separation_J_per_m2": "The energy to part the interface into two relaxed slabs, with the film still strained.", "shortest_distance_across_A": "The shortest distance between an atom of the substrate and one of the film.", "interface_dipole_eV": "How far joining raises the film's levels against the substrate's, from where a common vacuum level puts them."}, "search": ["the learned potential PET-MAD, with D3's dispersion, relaxed 32 placings of 2 pairs of endings, and has a work of separation of 2.69 J/m² for this one", "SnF₃ ends, before relaxing and in one cell of its face, in F, Sn₂F₄ at 2.0 Å", "FePd ends, before relaxing and in one cell of its face, in Fe, Pd at 1.9 Å", "the potential has no spin, and was given Cr in place of Fe", "in the search, magnetic FePd kept its bulk's structure throughout"], "other_endings": [], "bonding": "shortest distance across 2.01 Å (Fe–F, the film's atom first); contacts within 1.17 times their covalent radii and 0.7 Å of both atoms' shortest: Fe–F 21.2 per nm² at 2.01–2.17 Å", "magnetism": ["bulk FePd is ferromagnetic, with 3.2 µB on Fe and 3.5 µB for each formula unit, which came lowest from 6 collinear starts in VASP's r²SCAN before it was relaxed, by 87 meV for each magnetic atom; longer and non-collinear orders weren't tried, and the real crystal's may differ", "in our DFT code's spheres, which differ from VASP's, its magnetic atoms nearest the interface have 3.1 to 3.2 µB on Fe, against 3.3 µB on Fe at the bare face; inside the slab they have 3.3 µB on Fe", "with spins started as in the bulk, the joined cell has 71.5 µB, and its parts 70.9"], "moments_of_the_structures_atoms_bohr_magnetons": [-0.0, 0.0, 0.0, 0.0, -0.0, 0.0, 0.0, -0.0, -0.0, -0.0, -0.0, -0.0, -0.0, -0.0, -0.0, -0.0, -0.0, -0.0, -0.0, -0.0, -0.0, -0.0, -0.0, -0.0, -0.0, -0.0, -0.0, -0.0, -0.0, -0.0, -0.0, -0.01, -0.0, 0.0, -0.03, 0.05, 0.06, 0.09, -0.0, 0.08, 0.31, 3.35, 0.39, 3.29, 0.38, 3.29, 0.39, 3.11, 0.31, 3.35, 0.39, 3.3, 0.38, 3.29, 0.39, 3.2, 0.31, 3.35, 0.39, 3.3, 0.38, 3.29, 0.39, 3.19, 0.3, 3.35, 0.39, 3.3, 0.38, 3.28, 0.42, 3.23, 0.3, 3.35, 0.39, 3.29, 0.38, 3.29, 0.39, 3.1], "structure": {"cell_A": [[6.14, 0.0, 0.0], [0.0, 6.14, 0.0], [0.0, 0.0, 48.0]], "symbols": "F Sn Sn F F F F F F Sn Sn F F F F F F Sn Sn F F F F F F Sn Sn F F F F F F Sn Sn F F F F F Pd Fe Pd Fe Pd Fe Pd Fe Pd Fe Pd Fe Pd Fe Pd Fe Pd Fe Pd Fe Pd Fe Pd Fe Pd Fe Pd Fe Pd Fe Pd Fe Pd Fe Pd Fe Pd Fe Pd Fe", "substrate_atoms": 40, "positions_from_the_learned_potential_A": [[6.09, 0.2, 7.11], [6.13, 5.79, 8.93], [3.08, 2.63, 8.79], [4.72, 1.02, 9.44], [1.42, 4.4, 8.73], [4.71, 4.39, 8.76], [1.4, 1.03, 9.4], [0.01, 5.29, 10.86], [3.07, 3.05, 10.93], [3.07, 3.07, 12.96], [6.14, 0.0, 12.96], [1.67, 4.47, 12.96], [4.47, 1.67, 12.96], [1.67, 1.67, 12.96], [4.47, 4.47, 12.96], [3.07, 3.07, 14.94], [6.14, 0.0, 15.32], [0.0, 0.0, 17.3], [3.07, 3.07, 17.3], [4.74, 1.4, 17.3], [1.4, 4.74, 17.3], [4.74, 4.74, 17.3], [1.4, 1.4, 17.3], [0.0, 0.0, 19.28], [3.07, 3.07, 19.66], [3.07, 3.07, 21.64], [0.0, 0.0, 21.64], [1.67, 4.47, 21.64], [4.47, 1.67, 21.64], [1.67, 1.67, 21.64], [4.47, 4.47, 21.64], [3.08, 3.06, 23.61], [5.53, 5.83, 23.92], [4.03, 0.96, 24.68], [0.64, 3.65, 25.86], [1.6, 1.54, 26.64], [5.13, 0.55, 26.62], [2.79, 5.41, 26.74], [5.62, 2.31, 24.59], [3.95, 2.94, 26.71], [4.58, 1.72, 40.89], [5.19, 3.56, 39.07], [4.58, 1.72, 37.24], [5.19, 3.56, 35.42], [4.58, 1.72, 33.59], [5.19, 3.56, 31.76], [4.58, 1.72, 29.94], [5.19, 3.56, 28.11], [5.81, 5.41, 40.89], [0.28, 1.11, 39.07], [5.81, 5.41, 37.24], [0.28, 1.11, 35.42], [5.81, 5.41, 33.59], [0.28, 1.11, 31.76], [5.81, 5.41, 29.94], [0.28, 1.11, 28.11], [2.12, 0.49, 40.89], [2.74, 2.34, 39.07], [2.12, 0.49, 37.24], [2.74, 2.34, 35.42], [2.12, 0.49, 33.59], [2.74, 2.34, 31.76], [2.12, 0.49, 29.94], [2.74, 2.34, 28.11], [3.35, 4.18, 40.89], [3.96, 6.02, 39.07], [3.35, 4.18, 37.24], [3.96, 6.02, 35.42], [3.35, 4.18, 33.59], [3.96, 6.02, 31.76], [3.35, 4.18, 29.94], [3.96, 6.02, 28.11], [0.89, 2.95, 40.89], [1.51, 4.79, 39.07], [0.89, 2.95, 37.24], [1.51, 4.79, 35.42], [0.89, 2.95, 33.59], [1.51, 4.79, 31.76], [0.89, 2.95, 29.94], [1.51, 4.79, 28.11]], "relaxed_positions_A": [[6.09, 0.2, 7.11], [6.13, 5.79, 8.93], [3.08, 2.63, 8.79], [4.72, 1.02, 9.44], [1.42, 4.4, 8.73], [4.71, 4.39, 8.76], [1.4, 1.03, 9.4], [0.01, 5.29, 10.86], [3.07, 3.05, 10.93], [3.07, 3.07, 12.96], [6.14, 0.0, 12.96], [1.67, 4.47, 12.96], [4.47, 1.67, 12.96], [1.67, 1.67, 12.96], [4.47, 4.47, 12.96], [3.07, 3.07, 14.94], [6.14, 0.0, 15.32], [0.0, 0.0, 17.3], [3.07, 3.07, 17.3], [4.74, 1.4, 17.3], [1.4, 4.74, 17.3], [4.74, 4.74, 17.3], [1.4, 1.4, 17.3], [0.0, 0.0, 19.28], [3.07, 3.07, 19.66], [3.07, 3.07, 21.64], [0.0, 0.0, 21.64], [1.67, 4.47, 21.64], [4.47, 1.67, 21.64], [1.67, 1.67, 21.64], [4.47, 4.47, 21.64], [3.07, 3.07, 23.61], [5.59, 5.81, 23.89], [4.08, 0.94, 24.71], [0.8, 3.68, 25.48], [1.54, 1.75, 26.35], [5.22, 0.4, 26.49], [2.72, 5.37, 26.69], [5.65, 2.32, 24.46], [4.02, 2.83, 26.61], [4.62, 1.69, 40.86], [5.24, 3.53, 39.03], [4.62, 1.69, 37.2], [5.24, 3.53, 35.38], [4.62, 1.69, 33.55], [5.23, 3.52, 31.73], [4.62, 1.68, 29.84], [5.29, 3.53, 28.07], [5.85, 5.37, 40.86], [0.32, 1.07, 39.03], [5.85, 5.37, 37.2], [0.32, 1.07, 35.38], [5.85, 5.37, 33.55], [0.32, 1.07, 31.72], [5.86, 5.38, 29.9], [0.36, 1.13, 28.0], [2.17, 0.46, 40.86], [2.78, 2.3, 39.03], [2.17, 0.46, 37.2], [2.78, 2.3, 35.38], [2.17, 0.46, 33.55], [2.79, 2.29, 31.72], [2.17, 0.47, 29.86], [2.7, 2.39, 28.06], [3.39, 4.14, 40.86], [4.01, 5.98, 39.03], [3.39, 4.14, 37.2], [4.01, 5.98, 35.38], [3.39, 4.14, 33.55], [4.0, 6.0, 31.71], [3.4, 4.13, 29.9], [4.08, 5.87, 28.1], [0.94, 2.92, 40.86], [1.55, 4.76, 39.03], [0.94, 2.92, 37.2], [1.55, 4.76, 35.38], [0.94, 2.92, 33.55], [1.57, 4.77, 31.73], [0.93, 2.91, 29.91], [1.5, 4.71, 28.16]], "largest_force_eV_per_A": 0.075}, "notes_on_the_results": {"warnings": ["The joined cell has rearranged, moving an atom of F in SnF₃ by 3.8 Å, and another search could end elsewhere.", "The crystals have begun to react or mix, and the values include that. These atoms have lost at least half of their shortest bonds to their own crystal, and are bonded to the other: 2 F of SnF₃ (from Sn to Fe)."]}, "run_times": ["structure search with the learned potential PET-MAD and D3 (80 atoms): 290 s on 16 vCPUs (AMD EPYC).", "r²SCAN+rVV10 potentials and edges of a bulk crystal in our DFT code (8 atoms): 5 s on 16 vCPUs (AMD EPYC).", "HSE06 band edges of a bulk crystal in our DFT code (8 atoms): 7 s on 16 vCPUs (AMD EPYC).", "r²SCAN+rVV10 relaxation of a slab in our DFT code, 4 runs (40 to 80 atoms): 38 to 3,991 s each on 16 vCPUs (AMD EPYC, Intel Xeon).", "r²SCAN+rVV10 single point of a slab in our DFT code (80 atoms): 298 s on 60 vCPUs (Intel Xeon).", "r²SCAN+rVV10 single point of a slab in our DFT code, 2 runs (40 atoms): 55 to 99 s each on 16 vCPUs (AMD EPYC, Intel Xeon)."]}